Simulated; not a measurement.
{"series": "Wet etching by HF₂⁻, with 2 further water molecules: Si(OH)₃ bound to N", "what_changes": "the group that leaves", "about": "These values are gathered from the members' own records, and the series may have further members that aren't given here. A pair of members is compared in the methods that have both. The methods disagree on it if two put it in opposite orders, each by more than any stated margin, and it's otherwise too close to tell if one is within that margin. Signs are counted likewise. A percentage is null where the mean size is within the margin. Agreement between methods doesn't show that they're right.", "quantities": [{"quantity": "the free-energy barrier at 25 °C, in kJ/mol, as the largest rise from the separate reactants, their complex or an intermediate", "methods_and_checks": ["Each cluster is a free molecule, whose name gives the bond that breaks after a dash, or as atoms 1 and 2 of its SMILES, and one step's rate isn't a film's etch rate. The functionals' values are def2-TZVPD single points by PySCF 2.15.1, in SMD water unless another continuum is named, on B3LYP-D4's structures, which a learned potential proposed, and with B3LYP-D4's vibrations. Any CCSD(T) is Psi4 1.11's DLPNO, with MP2's correction to the basis limit and ωB97M-V's solvation. The separate reactants are the cluster alone, and the etchant with its waters, each at 1 mol/L but for water, which is pure. Every method's barrier is along the path whose top is the lowest found by ωB97M-V, though it may start from a minimum beside that path, and every method's highest free energy is on that same path, which needn't be the lowest by the other methods. These calculations missed their check against measurements. ωB97M-V's barriers are 13 kJ/mol (17%) off on average for molecules in water, and order 49 of 53 clearly different pairs rightly, but its differences are about as far off as the measured ones are large. Against films' etch rates it's 27 kJ/mol (30%) off for Si, Ge and their compounds, and 44 (54%) too low for metals' oxides. It orders only 24 of 35 clear pairs of films rightly, and wrongly makes nitride faster than silica in dilute HF, and Ge slower than Si in H₂O₂."], "members": [{"member": "Si(OH)₃–NH₂", "note": "Associative.", "ωB97M-V": 48.8, "PBE0-D3(BJ)": 48.4, "r²SCAN-D4": 35.1, "LC-ωPBE-D3(BJ)": 52.2, "CCSD(T)": 58.0, "ωB97M-V in C-PCM": 54.1}, {"member": "Si(OH)₃–NHSiH₃", "note": "Associative.", "ωB97M-V": 63.9, "PBE0-D3(BJ)": 58.6, "r²SCAN-D4": 49.6, "LC-ωPBE-D3(BJ)": 63.3, "CCSD(T)": 72.1, "ωB97M-V in C-PCM": 67.8}], "agreement": {"margin": 4.0, "all methods": {"on_each_member's_sign": {"agree": 2, "disagree": 0}, "on_each_pair's_order": {"agree": 1, "disagree": 0}}, "PBE0-D3(BJ) against ωB97M-V": {"on_each_member's_sign": {"agree": 2, "disagree": 0}, "on_each_pair's_order": {"agree": 1, "disagree": 0}, "mean_difference": -2.85, "mean_absolute_difference_as_percent_of_the_mean_size": 5.1, "mean_absolute_difference_in_changes_between_members_as_percent_of_their_mean_size": 32.5}, "r²SCAN-D4 against ωB97M-V": {"on_each_member's_sign": {"agree": 2, "disagree": 0}, "on_each_pair's_order": {"agree": 1, "disagree": 0}, "mean_difference": -14.0, "mean_absolute_difference_as_percent_of_the_mean_size": 24.8, "mean_absolute_difference_in_changes_between_members_as_percent_of_their_mean_size": 4.0}, "LC-ωPBE-D3(BJ) against ωB97M-V": {"on_each_member's_sign": {"agree": 2, "disagree": 0}, "on_each_pair's_order": {"agree": 1, "disagree": 0}, "mean_difference": 1.4, "mean_absolute_difference_as_percent_of_the_mean_size": 3.5, "mean_absolute_difference_in_changes_between_members_as_percent_of_their_mean_size": 26.5}, "CCSD(T) against ωB97M-V": {"on_each_member's_sign": {"agree": 2, "disagree": 0}, "on_each_pair's_order": {"agree": 1, "disagree": 0}, "mean_difference": 8.7, "mean_absolute_difference_as_percent_of_the_mean_size": 15.4, "mean_absolute_difference_in_changes_between_members_as_percent_of_their_mean_size": 6.6}, "ωB97M-V in C-PCM against ωB97M-V": {"on_each_member's_sign": {"agree": 2, "disagree": 0}, "on_each_pair's_order": {"agree": 1, "disagree": 0}, "mean_difference": 4.6, "mean_absolute_difference_as_percent_of_the_mean_size": 8.2, "mean_absolute_difference_in_changes_between_members_as_percent_of_their_mean_size": 9.3}}}, {"quantity": "the path's highest free energy above the separate reactants at 25 °C, in kJ/mol", "methods_and_checks": ["Each cluster is a free molecule, whose name gives the bond that breaks after a dash, or as atoms 1 and 2 of its SMILES, and one step's rate isn't a film's etch rate. The functionals' values are def2-TZVPD single points by PySCF 2.15.1, in SMD water unless another continuum is named, on B3LYP-D4's structures, which a learned potential proposed, and with B3LYP-D4's vibrations. Any CCSD(T) is Psi4 1.11's DLPNO, with MP2's correction to the basis limit and ωB97M-V's solvation. The separate reactants are the cluster alone, and the etchant with its waters, each at 1 mol/L but for water, which is pure. Every method's barrier is along the path whose top is the lowest found by ωB97M-V, though it may start from a minimum beside that path, and every method's highest free energy is on that same path, which needn't be the lowest by the other methods. These calculations missed their check against measurements. ωB97M-V's barriers are 13 kJ/mol (17%) off on average for molecules in water, and order 49 of 53 clearly different pairs rightly, but its differences are about as far off as the measured ones are large. Against films' etch rates it's 27 kJ/mol (30%) off for Si, Ge and their compounds, and 44 (54%) too low for metals' oxides. It orders only 24 of 35 clear pairs of films rightly, and wrongly makes nitride faster than silica in dilute HF, and Ge slower than Si in H₂O₂."], "members": [{"member": "Si(OH)₃–NH₂", "ωB97M-V": 48.8, "PBE0-D3(BJ)": 48.4, "r²SCAN-D4": 35.1, "LC-ωPBE-D3(BJ)": 52.2, "CCSD(T)": 58.0, "ωB97M-V in C-PCM": 54.1}, {"member": "Si(OH)₃–NHSiH₃", "ωB97M-V": 63.9, "PBE0-D3(BJ)": 58.6, "r²SCAN-D4": 49.6, "LC-ωPBE-D3(BJ)": 63.3, "CCSD(T)": 72.1, "ωB97M-V in C-PCM": 67.8}], "agreement": {"margin": 4.0, "all methods": {"on_each_member's_sign": {"agree": 2, "disagree": 0}, "on_each_pair's_order": {"agree": 1, "disagree": 0}}, "PBE0-D3(BJ) against ωB97M-V": {"on_each_member's_sign": {"agree": 2, "disagree": 0}, "on_each_pair's_order": {"agree": 1, "disagree": 0}, "mean_difference": -2.85, "mean_absolute_difference_as_percent_of_the_mean_size": 5.1, "mean_absolute_difference_in_changes_between_members_as_percent_of_their_mean_size": 32.5}, "r²SCAN-D4 against ωB97M-V": {"on_each_member's_sign": {"agree": 2, "disagree": 0}, "on_each_pair's_order": {"agree": 1, "disagree": 0}, "mean_difference": -14.0, "mean_absolute_difference_as_percent_of_the_mean_size": 24.8, "mean_absolute_difference_in_changes_between_members_as_percent_of_their_mean_size": 4.0}, "LC-ωPBE-D3(BJ) against ωB97M-V": {"on_each_member's_sign": {"agree": 2, "disagree": 0}, "on_each_pair's_order": {"agree": 1, "disagree": 0}, "mean_difference": 1.4, "mean_absolute_difference_as_percent_of_the_mean_size": 3.5, "mean_absolute_difference_in_changes_between_members_as_percent_of_their_mean_size": 26.5}, "CCSD(T) against ωB97M-V": {"on_each_member's_sign": {"agree": 2, "disagree": 0}, "on_each_pair's_order": {"agree": 1, "disagree": 0}, "mean_difference": 8.7, "mean_absolute_difference_as_percent_of_the_mean_size": 15.4, "mean_absolute_difference_in_changes_between_members_as_percent_of_their_mean_size": 6.6}, "ωB97M-V in C-PCM against ωB97M-V": {"on_each_member's_sign": {"agree": 2, "disagree": 0}, "on_each_pair's_order": {"agree": 1, "disagree": 0}, "mean_difference": 4.6, "mean_absolute_difference_as_percent_of_the_mean_size": 8.2, "mean_absolute_difference_in_changes_between_members_as_percent_of_their_mean_size": 9.3}}}]}